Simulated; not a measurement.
{"property": "segregation of a dopant, solute or vacancy to a planar fault", "host": "Mo", "host_structure": "bcc", "fault": "coherent twin boundary on (1 1 2)", "guest": "Zn on a site of Mo", "series": ["Guests on sites of Mo at the coherent twin boundary on (1 1 2) in bcc Mo"], "definition": "A segregation energy is that of the cell with the guest at a site, less that with it at the reference, 9.0 Å from the fault's middle. A negative one means that the fault binds the guest. The crystal is mirrored across the boundary.", "method": "r²SCAN, with plane waves and PAW, in a fixed periodic cell of 168 sites, in which the faults lie 18 Å apart and the guest 8.9 Å from its images. The learned potential PET-MAD, which knows no charge, relaxed 15 starts, with the guest or its neighbours pushed off each site. r²SCAN relaxed every atom, from each ideal site, keeping each start's symmetry, with each grain's centre held sideways. The plane waves faded out smoothly about a cutoff of 450 eV, with Gaussian smearing of 0.2 eV, and energies are taken to zero width. It was relaxed on 4×4×1 k-points, and its energy is on 7×7×2. The DFT code's search for lower electronic states ran on each final structure, on the coarser mesh, and included magnetic ones. PBEsol and RPBE repeated the main sites as single points on r²SCAN's structures, at 300 and 300 eV. The structures were scaled by 0.993 for PBEsol and 1.008 for RPBE, which brings the pure host to that functional's own volume. There is no spin–orbit coupling, and no vibration or temperature. Neighbours are listed out to 3.33 Å, or to 1.22 times the nearest one's distance if that is more.", "known_errors": "These segregation energies haven't been checked against measurements. Wider or longer cells, or denser k-meshes, moved the energies of ten substitutional solutes in nonmagnetic elemental metals by 0.005 eV (5%) on average, and at most by 0.02. Larger cells weren't tried in compounds. A search with three times the starts and no symmetry changed one of 13 cases drawn at random, none of them an interstitial, by over 0.01 eV. That was Ni in TiN, by 0.06, which can leave its site in several directions. A metal's expansion is an estimate, corrected by the finer mesh's stress and a guessed stiffness, and can differ by 0.05 Å from its relaxed structure's.", "segregation_energy_on_the_site_nearest_the_fault's_middle_eV": {"r2SCAN": -0.005, "PBEsol": 0.017, "RPBE": 0.007}, "agreement": "A method is within 0.01 of zero, so the sign is unsure. They span 0.022, or 228% of their mean size.", "lowest_site_near_the_fault": {"height_ang": -1.36, "segregation_energy_eV": {"r2SCAN": -0.203, "PBEsol": -0.171, "RPBE": -0.165}}, "sites": [{"height_ang": 0.0, "segregation_energy_eV": {"r2SCAN": -0.005, "PBEsol": 0.017, "RPBE": 0.007}, "r2SCAN": {"without_the_guest": {"neighbours_ang": "2 Mo at 2.729, 2 Mo at 2.762, 4 Mo at 2.767, 4 Mo at 3.171, 2 Mo at 3.186", "bader_charge_e": 0.0}, "neighbours_ang": "1 Mo at 2.740, 2 Mo at 2.754, 4 Mo at 2.799, 1 Mo at 2.810, 4 Mo at 3.090, 2 Mo at 3.205", "move_off_the_site_ang": 0.08, "bader_charge_e": -0.17, "segregation_on_the_coarser_mesh_eV": 0.001}}, {"height_ang": -1.36, "segregation_energy_eV": {"r2SCAN": -0.203, "PBEsol": -0.171, "RPBE": -0.165}, "r2SCAN": {"without_the_guest": {"neighbours_ang": "1 Mo at 2.698, 3 Mo at 2.711, 2 Mo at 2.729, 2 Mo at 2.767, 1 Mo at 3.130, 2 Mo at 3.143, 2 Mo at 3.171", "bader_charge_e": -0.02}, "neighbours_ang": "1 Mo at 2.687, 1 Mo at 2.708, 2 Mo at 2.717, 1 Mo at 2.755, 1 Mo at 2.764, 2 Mo at 2.808, 1 Mo at 3.030, 2 Mo at 3.091, 2 Mo at 3.138", "move_off_the_site_ang": 0.04, "bader_charge_e": -0.21, "segregation_on_the_coarser_mesh_eV": -0.223}}, {"height_ang": -2.61, "segregation_energy_eV": {"r2SCAN": 0.074}, "r2SCAN": {"without_the_guest": {"neighbours_ang": "2 Mo at 2.711, 1 Mo at 2.719, 2 Mo at 2.729, 2 Mo at 2.734, 1 Mo at 2.762, 4 Mo at 3.143, 1 Mo at 3.150, 1 Mo at 3.186", "bader_charge_e": 0.01}, "neighbours_ang": "3 Mo at 2.749, 1 Mo at 2.755, 2 Mo at 2.768, 2 Mo at 2.774, 2 Mo at 3.079, 2 Mo at 3.100, 1 Mo at 3.111, 1 Mo at 3.159", "move_off_the_site_ang": 0.0, "bader_charge_e": -0.15, "segregation_on_the_coarser_mesh_eV": 0.058}}, {"height_ang": -7.75, "segregation_energy_eV": {"r2SCAN": 0.025}, "r2SCAN": {"without_the_guest": {"neighbours_ang": "7 Mo at 2.728, 1 Mo at 2.735, 6 Mo at 3.150", "bader_charge_e": 0.0}, "neighbours_ang": "3 Mo at 2.757, 5 Mo at 2.763, 6 Mo at 3.104", "move_off_the_site_ang": 0.0, "bader_charge_e": -0.14, "segregation_on_the_coarser_mesh_eV": 0.013}}, {"height_ang": -9.04, "role": "the reference", "stands_at_eV": 0.0, "r2SCAN": {"without_the_guest": {"neighbours_ang": "8 Mo at 2.728, 6 Mo at 3.150", "bader_charge_e": 0.0}, "neighbours_ang": "2 Mo at 2.753, 6 Mo at 2.762, 6 Mo at 3.105", "move_off_the_site_ang": 0.0, "bader_charge_e": -0.14}}], "relaxation_volume_at_the_reference_from_the_cell's_pressure_r2SCAN_ang3": -1.6, "clean_fault_r2SCAN": {"energy_mJ_per_m2": 637, "expansion_along_the_normal_ang": 0.07, "volume_for_each_site_ang3": 15.7}, "perfect_crystal_r2SCAN": {"space_group": "Im-3m (229)", "unstrained_cell_to_which_the_indices_refer": {"a_ang": 3.151, "b_ang": 3.151, "c_ang": 3.151, "alpha": 90.0, "beta": 90.0, "gamma": 90.0}, "bulk_modulus_at_fixed_shape_and_sites_GPa": 272}, "structures_r2SCAN": {"about": "The atoms are those nearest the guest, in Å from it, with z along the fault's normal.", "cell_ang": [[0.0, -8.912, 0.0], [8.186, 4.456, 0.0], [0.0, 0.0, 36.151]], "at_a_height_of_0.0_ang": ["Zn 0.000 0.000 0.000", "Mo -2.740 0.000 0.000", "Mo -0.820 0.000 -2.629", "Mo -0.820 0.000 2.629", "Mo 1.008 -2.233 -1.353", "Mo 1.008 -2.233 1.353", "Mo 1.008 2.233 -1.353", "Mo 1.008 2.233 1.353", "Mo 2.810 0.000 0.000", "Mo -1.708 2.201 -1.335", "Mo -1.708 2.201 1.335", "Mo -1.708 -2.201 -1.335", "Mo -1.708 -2.201 1.335", "Mo 1.886 0.000 -2.591", "Mo 1.886 0.000 2.591", "Mo -3.561 0.000 -2.609", "Mo -3.561 0.000 2.609", "Mo 0.066 4.456 0.000", "Mo 0.103 -2.233 -3.899", "Mo 0.103 -2.233 3.899", "Mo 0.103 2.233 -3.899", "Mo 0.103 2.233 3.899", "Mo 3.731 -2.222 -1.358", "Mo 3.731 -2.222 1.358", "Mo 3.731 2.222 -1.358", "Mo 3.731 2.222 1.358"], "at_the_reference": ["Zn 0.000 0.000 0.000", "Mo -0.912 0.000 -2.598", "Mo 0.912 0.000 2.598", "Mo 2.760 0.000 -0.002", "Mo -2.760 0.000 0.002", "Mo -0.922 2.259 1.297", "Mo 0.922 2.259 -1.297", "Mo -0.922 -2.259 1.297", "Mo 0.922 -2.259 -1.297", "Mo -1.795 2.193 -1.265", "Mo 1.795 2.193 1.265", "Mo -1.795 -2.193 -1.265", "Mo 1.795 -2.193 1.265", "Mo -1.795 0.000 2.534", "Mo 1.795 0.000 -2.534", "Mo 0.000 -4.456 0.000", "Mo -3.640 -2.229 1.287", "Mo 3.640 2.229 -1.287", "Mo -3.640 2.229 1.287", "Mo 3.640 -2.229 -1.287", "Mo 0.001 2.234 3.861", "Mo -0.001 2.234 -3.861", "Mo 3.646 0.000 2.569", "Mo 0.001 -2.234 3.861", "Mo -0.001 -2.234 -3.861", "Mo -3.646 0.000 -2.569"]}, "run_times": ["r²SCAN relaxation of the perfect crystal, in the DFT code (1 atoms): 13 s on 8 vCPUs (AMD EPYC).", "a search of a boundary's structures on the learned potential PET-MAD (28 atoms): 36 s on 16 vCPUs (Intel Xeon).", "r²SCAN relaxation of a fault, with single points of it and of the perfect crystal, in the DFT code, in which at least one calculation stopped for want of memory (28 atoms): 1,728 s on 16 vCPUs (AMD EPYC).", "a search of a guest's sites and forms on the learned potential PET-MAD (168 atoms): 60 s on 16 vCPUs (AMD EPYC 9755).", "r²SCAN runs of the wide cell without a guest, in the DFT code, 2 runs (168 atoms): 197 to 1,948 s each on 16 vCPUs (AMD EPYC).", "r²SCAN relaxation and single point of a guest at one site, in the DFT code, 5 runs (168 atoms): 84 to 102 s each on one H100.", "PBEsol search for the perfect crystal's volume, in the DFT code (1 atoms): 5 s on 8 vCPUs (AMD EPYC).", "PBEsol single points on r²SCAN's structures, in the DFT code, 3 runs (168 atoms): 27 to 34 s each on one H100.", "RPBE search for the perfect crystal's volume, in the DFT code (1 atoms): 6 s on 8 vCPUs (AMD EPYC).", "RPBE single points on r²SCAN's structures, in the DFT code, 3 runs (168 atoms): 28 to 36 s each on one H100."]}